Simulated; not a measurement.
{"formula": "Cs2KYAs2", "space_group": "Ibam", "property": "band gap", "method": {"name": "HSE06, without phonons or spin–orbit coupling, but for the values that name the coupling", "program": "dft", "known_error": "In our tests on 150 semiconductors to which it gave 1 to 4 eV, HSE06 missed the measured gap by 0.3 eV on average, and was up to about 1 eV too narrow in ionic ones."}, "notes": ["Coordinates of k are in the reciprocal axes of the conventional cell."], "structure": {"cell": {"a": 7.695, "b": 16.24, "c": 7.34}, "sites": [["Cs", "8j", 0.222, 0.1841, 0], ["K", "4a", 0, 0, 0.25], ["Y", "4b", 0.5, 0, 0.25], ["As", "8j", 0.2002, 0.4064, 0]], "relaxed_in": "r²SCAN+rVV10", "starting_structure": "a guess, made by putting other elements into another crystal's structure, and relaxing or resizing it with learned potentials"}, "values": {"band_gap_eV": 1.84, "gap_type": "indirect, but nearly direct", "valence_top_at": "zone-boundary point k = (0, 1, 0)", "conduction_bottom_at": "Γ", "least_direct_gap_eV": 1.87, "least_direct_gap_at": "Γ", "band_gap_with_spin_orbit_eV": 1.83}, "ground_state": {"method": "r²SCAN+rVV10", "program": "dft", "energy_above_hull_meV_per_atom": 0, "band_gap_eV": 1.63, "magnetic_order": "none"}, "notes_on_the_results": {"notes": ["The gap with spin–orbit coupling is HSE06's, less the 0.01 eV that the coupling takes from the gap in r²SCAN on this structure."]}, "run_times": {"this_property": ["HSE06 single point with band energies (12 atoms, 3×3×3 k-mesh, bands at 2 k-points): 19 s on 16 vCPUs (AMD EPYC).", "r²SCAN single point, 2 runs (12 atoms): 8 s (3×3×3 k-mesh) and 14 s (75 k-points) on 4 vCPUs (AMD EPYC).", "r²SCAN single point with band energies, 2 runs (12 atoms, 3×3×3 k-mesh): 11 s (bands at 8 k-points) and 21 s (bands at 31 k-points) on 4 vCPUs (Intel Xeon).", "r²SCAN+SOC single point with band energies (12 atoms, 3×3×3 k-mesh, with a search for the band edges over many further k-points): 17 s on 16 vCPUs (AMD EPYC).", "Together these used 13 vCPU-minutes.", "Of these, the runs added for a study of the band edges with spin–orbit coupling (methods run: r²SCAN, r²SCAN+SOC) used 8.1 vCPU-minutes.", "A calculation may also rest on runs that weren't added for it."]}}